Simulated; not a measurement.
{"series": "Pairs of Y on a site of Hf with a defect on a site of O in zircon-type HfSiO4, at the charge -2", "what_changes": "the partner", "about": "These values are gathered from the members' own records, and the series may have further members that aren't given here. A pair of members is compared in the methods that have both. The methods disagree on it if two put it in opposite orders, each by more than any stated margin, and it's otherwise too close to tell if one is within that margin. Signs are counted likewise. A percentage is null where the mean size is within the margin. Agreement between methods doesn't show that they're right.", "quantities": [{"quantity": "the relaxation volume with the Fermi level tied to the valence band's edge, in Å³", "methods_and_checks": ["Plane-wave PAW DFT, from supercells' stresses, with each method on its own lattice. Against measurements, and as a share of their mean size, HSE06 missed the volumes of 12 dopants in Si, Ge, GaAs and diamond by 20% on average, the pressure shifts of 16 levels in Si, Ge, GaAs and InP by 19%, and the traceless dipoles of 6 defects in Si and diamond by 26%, with every clear sign right. Most of those levels' shifts are largely the band's own. No other host was checked, and so no oxide or nitride."], "members": [{"member": "N on a site of O", "note": "In the search this pair lay above its separated parts at every Fermi level, so it isn't bound, and would last only while they can't move.", "HSE06": 13.0, "DD-r²SCAN": 12.8, "r²SCAN": 13.1}, {"member": "a vacancy of O", "note": "In the search this pair lay above its separated parts at every Fermi level, so it isn't bound, and would last only while they can't move.", "HSE06": 7.0, "DD-r²SCAN": 7.1, "r²SCAN": 7.1}], "agreement": {"margin": 0.7, "all methods": {"on_each_member's_sign": {"agree": 2, "disagree": 0}, "on_each_pair's_order": {"agree": 1, "disagree": 0}}, "DD-r²SCAN against HSE06": {"on_each_member's_sign": {"agree": 2, "disagree": 0}, "on_each_pair's_order": {"agree": 1, "disagree": 0}, "mean_difference": -0.05, "mean_absolute_difference_as_percent_of_the_mean_size": 1.5, "mean_absolute_difference_in_changes_between_members_as_percent_of_their_mean_size": 5.0}, "r²SCAN against HSE06": {"on_each_member's_sign": {"agree": 2, "disagree": 0}, "on_each_pair's_order": {"agree": 1, "disagree": 0}, "mean_difference": 0.1, "mean_absolute_difference_as_percent_of_the_mean_size": 1.0, "mean_absolute_difference_in_changes_between_members_as_percent_of_their_mean_size": 0.0}}}]}